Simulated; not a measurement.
{"series": "Adsorption of single atoms on a free sheet of graphene", "what_changes": "the element", "about": "These values are gathered from the members' own records, and the series may have further members that aren't given here. A pair of members is compared in the methods that have both. The methods disagree on it if two put it in opposite orders, each by more than any stated margin, and it's otherwise too close to tell if one is within that margin. Signs are counted likewise. A percentage is null where the mean size is within the margin. Agreement between methods doesn't show that they're right.", "quantities": [{"quantity": "adsorption energy, in eV", "methods_and_checks": ["Plane-wave PAW DFT, with one adsorbate in a periodic slab's cell. A learned potential proposed the poses, r²SCAN+rVV10 relaxed the best, and the other functionals took its lowest structure, which they relaxed again on metals and left as it was elsewhere, so another form may be lower in them. Each value is for the lowest structure found in which the adsorbate stays whole, counted from the clean slab and the free adsorbate, and is negative for binding. A member that reacted in every start, or in effect in its lowest structure, is missing. Reactions weren't searched for and no barrier was calculated, so a member with no remark on a lower product may be only metastable too. Members can also differ in their cell, as each one's coverage shows, and unlike surfaces in their slab's thickness and in how fully they're ended."], "members": [{"member": "H", "note": "0.8 per nm²; H bonded to the surface's C at 1.12 Å; its class is unchecked against measurements", "r²SCAN+rVV10": -0.86, "rev-vdW-DF2": -0.94, "RPBE-D3": -0.81}, {"member": "N", "note": "0.8 per nm²; N bonded to the surface's C at 1.46 Å; its class is unchecked against measurements", "r²SCAN+rVV10": -0.41, "rev-vdW-DF2": -0.75, "RPBE-D3": -0.6}, {"member": "O", "note": "0.8 per nm²; O bonded to the surface's C at 1.45 Å; its class is unchecked against measurements", "r²SCAN+rVV10": -1.77, "rev-vdW-DF2": -2.14, "RPBE-D3": -1.78}, {"member": "F", "note": "0.8 per nm²; F bonded to the surface's C at 1.52 Å; its class is unchecked against measurements", "r²SCAN+rVV10": -1.52, "rev-vdW-DF2": -1.88, "RPBE-D3": -1.53}, {"member": "Cl", "note": "0.8 per nm²; no bond to the surface; its class is unchecked against measurements", "r²SCAN+rVV10": -0.84, "rev-vdW-DF2": -0.99, "RPBE-D3": -0.93}], "agreement": {"margin": 0.05, "all methods": {"on_each_member's_sign": {"agree": 5, "disagree": 0}, "on_each_pair's_order": {"agree": 9, "disagree": 0, "too_close_to_tell": 1}}, "rev-vdW-DF2 against r²SCAN+rVV10": {"on_each_member's_sign": {"agree": 5, "disagree": 0}, "on_each_pair's_order": {"agree": 9, "disagree": 0, "too_close_to_tell": 1}, "mean_difference": -0.26, "mean_absolute_difference_as_percent_of_the_mean_size": 24.1, "mean_absolute_difference_in_changes_between_members_as_percent_of_their_mean_size": 23.2}, "RPBE-D3 against r²SCAN+rVV10": {"on_each_member's_sign": {"agree": 5, "disagree": 0}, "on_each_pair's_order": {"agree": 9, "disagree": 0, "too_close_to_tell": 1}, "mean_difference": -0.05, "mean_absolute_difference_as_percent_of_the_mean_size": 6.5, "mean_absolute_difference_in_changes_between_members_as_percent_of_their_mean_size": 16.5}}}]}